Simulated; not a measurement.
{"property": "energy of slip along a plane", "host": "GaP", "host_structure": "zinc-blende", "slip": "slip by 1/2[1 -1 0] on (1 1 1), in the shuffle set", "condition": "+3% of normal strain", "series": ["The slip by 1/2[1 -1 0] on (1 1 1), in the shuffle set in zinc-blende GaP, by normal strain"], "definition": "It's the generalised stacking-fault energy: the excess over the perfect crystal, for each unit of area, as the crystal above a plane slips on that below. Its highest value is the unstable fault energy, and isn't a dislocation's Peierls barrier. On the straight path the atoms and the cell relax only along the normal. Its second half mirrors its first. On the free path they also relax sideways, at right angles to the vector. No atom relaxes along the vector, and the plane keeps its smallest cell, so a lower route may exist. The strain lies along the normal, with the plane's lattice held. Every functional's energy is at r²SCAN's constant normal stress, and counts the work done against that, which is most of the strain's effect, so their agreement on it says little.", "method": "r²SCAN in our DFT code, with plane waves and PAW, in a leaning periodic cell of 14 atoms with no vacuum, and one slip plane in its 23 Å. The learned potential PET-MAD mapped 143 shifts, up to 1.4 Å to either side of the straight path, in the unstrained neutral crystal. Its lowest route gave the free path's starts. The plane waves faded out smoothly about a cutoff of 360 eV, with Gaussian smearing of 0.05 eV, and energies are taken to zero width. It was relaxed on 7×7×1 k-points, and its energy is on 12×12×1. Our DFT code's search for lower electronic states ran on each final structure, and included magnetic ones. HSE06, PBEsol and LDA repeated the highest points as single points on r²SCAN's structures, at 300, 300 and 300 eV. The structures were scaled by 0.998 for PBEsol and 0.989 for LDA, which brings the pure host to that functional's own volume. HSE06 took the coarser mesh, and its energies add r²SCAN's change from that to the finer one. As one of a random few per cent, r²SCAN's single points were repeated in VASP 6.6.1, at 520 eV and from our DFT code's moments, on the coarser mesh and with our DFT code's change to the finer one added. There is no spin–orbit coupling, and no vibration or temperature. Neighbours are listed out to 2.88 Å, or to 1.22 times the nearest one's distance if that is more.", "known_errors": "The energy of slip hasn't been checked against measurements. Cells half as long again moved six curves' tops by 0.3% on average. A search on a wider grid, with about four times the points, found no lower unbroken path for any of 20 curves drawn at random. The effect of strain or of carriers hasn't been checked against measurements.", "geometry_r2SCAN": {"vector_in_the_printed_cells_ang": [1.928, -3.339, 0.0], "its_length_ang": 3.855, "gap_between_the_atomic_planes_ang": 2.41}, "straight_path": {"highest_energy_mJ_per_m2": {"r2SCAN": 1540, "HSE06": 1548, "PBEsol": 1361, "LDA": 1419, "r2SCAN in VASP": 1547}, "agreement": "The methods agree on the sign. They span 187, or 13% of their mean size.", "its_share_of_the_vector": 0.5, "steepest_slope_r2SCAN_GPa": 13.24, "curve_r2SCAN": {"share_of_the_vector": [0.071, 0.143, 0.214, 0.286, 0.357, 0.429, 0.5], "energy_mJ_per_m2": [48.9, 196, 438, 761, 1121, 1422, 1540], "restoring_stress_GPa": [3.56, 7.09, 10.41, 12.82, 12.75, 8.23, 0.0], "expansion_along_the_normal_ang": [0.01, 0.0, 0.01, 0.02, 0.06, 0.12, 0.14], "gap_on_the_mesh_eV": [1.74, 1.54, 1.29, 0.97, 0.6, 0.29, 0.25], "shortest_distance_across_the_plane_ang": ["Ga–P 2.42", "Ga–P 2.44", "Ga–P 2.49", "Ga–P 2.58", "Ga–P 2.71", "Ga–P 2.90", "Ga–P 3.08"]}, "at_the_highest_point_r2SCAN": {"on_the_coarser_mesh_mJ_per_m2": 1558, "nearest_inequivalent_atoms": [{"element": "Ga", "height_ang": -4.49, "neighbours_ang": "3 P at 2.375, 1 P at 2.435", "bader_charge_e": 0.89}, {"element": "P", "height_ang": -2.06, "neighbours_ang": "3 Ga at 2.385, 1 Ga at 2.435", "bader_charge_e": -0.86}, {"element": "Ga", "height_ang": -1.2, "neighbours_ang": "3 P at 2.385", "bader_charge_e": 0.92}, {"element": "P", "height_ang": 1.2, "neighbours_ang": "3 Ga at 2.400", "bader_charge_e": -0.95}, {"element": "Ga", "height_ang": 2.1, "neighbours_ang": "3 P at 2.400, 1 P at 2.429", "bader_charge_e": 0.9}, {"element": "P", "height_ang": 4.53, "neighbours_ang": "3 Ga at 2.373, 1 Ga at 2.429", "bader_charge_e": -0.9}], "cell_ang": [[3.855, 0.0, 0.0], [1.928, 3.339, 0.0], [-0.964, -0.556, 22.84]], "atoms_ang": ["P 0.000 0.000 1.132", "Ga 1.928 1.113 1.956", "P 1.928 1.113 4.378", "Ga 3.855 2.226 5.207", "P 3.855 2.226 7.642", "Ga 0.000 0.000 8.497", "P 2.891 1.669 10.905", "Ga 4.819 2.782 11.804", "P 4.819 2.782 14.233", "Ga 0.964 0.556 15.055", "P 0.964 0.556 17.479", "Ga 2.891 1.669 18.303", "P 2.891 1.669 20.725", "Ga 4.819 2.782 21.549"]}}, "free_path": {"highest_energy_mJ_per_m2": {"r2SCAN": 1462, "HSE06": 1472, "PBEsol": 1283, "LDA": 1336, "r2SCAN in VASP": 1469}, "agreement": "The methods agree on the sign. They span 189, or 13% of their mean size.", "its_share_of_the_vector": 0.5, "curve_r2SCAN": {"share_of_the_vector": [0.071, 0.143, 0.214, 0.286, 0.357, 0.429, 0.5, 0.571, 0.643, 0.714, 0.786, 0.857, 0.929], "energy_mJ_per_m2": [48.9, 195, 433, 746, 1087, 1360, 1462, 1360, 1087, 746, 433, 195, 48.9], "restoring_stress_GPa": [3.55, 7.03, 10.18, 12.3, 11.84, 7.26, 0.0, -7.26, -11.84, -12.3, -10.18, -7.03, -3.55], "expansion_along_the_normal_ang": [0.01, 0.0, 0.0, 0.01, 0.03, 0.06, 0.08, 0.06, 0.03, 0.01, 0.0, 0.0, 0.01], "move_to_the_side_ang": [0.0, -0.05, -0.1, -0.17, -0.28, -0.41, -0.47, -0.41, -0.28, -0.17, -0.1, -0.05, 0.0], "gap_on_the_mesh_eV": [1.73, 1.53, 1.26, 0.92, 0.56, 0.3, 0.32, 0.3, 0.56, 0.92, 1.26, 1.53, 1.73], "shortest_distance_across_the_plane_ang": ["Ga–P 2.42", "Ga–P 2.44", "Ga–P 2.49", "Ga–P 2.57", "Ga–P 2.70", "Ga–P 2.87", "Ga–P 3.05", "Ga–P 2.87", "Ga–P 2.70", "Ga–P 2.57", "Ga–P 2.49", "Ga–P 2.44", "Ga–P 2.42"]}, "at_the_highest_point_r2SCAN": {"on_the_coarser_mesh_mJ_per_m2": 1480, "nearest_inequivalent_atoms": [{"element": "Ga", "height_ang": -4.45, "neighbours_ang": "3 P at 2.375, 1 P at 2.432", "bader_charge_e": 0.9}, {"element": "P", "height_ang": -2.02, "neighbours_ang": "1 Ga at 2.350, 2 Ga at 2.400, 1 Ga at 2.432", "bader_charge_e": -0.86}, {"element": "Ga", "height_ang": -1.17, "neighbours_ang": "1 P at 2.350, 2 P at 2.400", "bader_charge_e": 0.92}, {"element": "P", "height_ang": 1.17, "neighbours_ang": "1 Ga at 2.372, 2 Ga at 2.421", "bader_charge_e": -0.96}, {"element": "Ga", "height_ang": 2.08, "neighbours_ang": "1 P at 2.372, 3 P at 2.422", "bader_charge_e": 0.9}, {"element": "P", "height_ang": 4.51, "neighbours_ang": "3 Ga at 2.373, 1 Ga at 2.425", "bader_charge_e": -0.91}], "cell_ang": [[3.855, 0.0, 0.0], [1.928, 3.339, 0.0], [-1.369, -0.79, 22.773]], "atoms_ang": ["P 0.113 0.065 1.168", "Ga 2.041 1.178 1.994", "P 2.050 1.183 4.415", "Ga 3.979 2.298 5.244", "P 3.855 2.226 7.672", "Ga -0.031 -0.018 8.523", "P 2.601 1.502 10.868", "Ga 4.499 2.597 11.778", "P 4.532 2.616 14.202", "Ga 0.676 0.390 15.025", "P 0.676 0.390 17.448", "Ga 2.603 1.503 18.273", "P 2.601 1.502 20.694", "Ga 4.529 2.615 21.520"]}}, "perfect_crystal_r2SCAN": {"space_group": "F-43m (216)", "unstrained_cell_to_which_the_indices_refer": {"a_ang": 5.452, "b_ang": 5.452, "c_ang": 5.452, "alpha": 90.0, "beta": 90.0, "gamma": 90.0}, "bulk_modulus_at_fixed_shape_and_sites_GPa": 88, "unstrained_gap_eV": 1.85, "stress_xx_yy_zz_GPa_tension_positive": [1.0, 1.0, 5.2], "atoms": [{"element": "P", "neighbours_ang": "3 Ga at 2.376, 1 Ga at 2.410", "bader_charge_e": -0.92}, {"element": "Ga", "neighbours_ang": "3 P at 2.376, 1 P at 2.410", "bader_charge_e": 0.92}]}, "run_times": ["r²SCAN relaxation of the perfect crystal, in our DFT code (2 atoms): 7 s on 8 vCPUs (AMD EPYC).", "a search of paths of slip on the learned potential PET-MAD (8 atoms): 24 s on 16 vCPUs (AMD EPYC).", "r²SCAN single points of the perfect crystal, in our DFT code (14 atoms): 69 s on 8 vCPUs (Intel Xeon).", "r²SCAN relaxations and single points along a slip, in our DFT code, 3 runs (14 atoms): 57 to 578 s each on 16 vCPUs (AMD EPYC, AMD EPYC 9755, Intel Xeon).", "HSE06 single points on r²SCAN's structures, in our DFT code (14 atoms): 215 s on 16 vCPUs (Intel Xeon).", "PBEsol search for the perfect crystal's volume, in our DFT code (2 atoms): 5 s on 8 vCPUs (AMD EPYC).", "PBEsol single points on r²SCAN's structures, in our DFT code (14 atoms): 44 s on 16 vCPUs (Intel Xeon).", "LDA search for the perfect crystal's volume, in our DFT code (2 atoms): 5 s on 8 vCPUs (AMD EPYC).", "LDA single points on r²SCAN's structures, in our DFT code (14 atoms): 22 s on 16 vCPUs (AMD EPYC)."]}